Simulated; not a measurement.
{"formula": "GeAsTe3", "space_group": "P-31m", "property": "Seebeck coefficient against doping and temperature", "of": {"carriers": "holes"}, "method": {"name": "Boltzmann equation at a constant relaxation time, on HSE06's bands with spin–orbit coupling, as our own script fitted them to its levels and r²SCAN's", "program": "The DFT code and BoltzTraP2 26.3.1", "known_error": "In our tests on 16 doped crystals with gaps under 1 eV in r²SCAN, it missed 66 measured coefficients by 20 μV/K in the median, and nine in ten by under 70."}, "notes": ["BoltzTraP2 interpolated the bands from 329 k-points that symmetry leaves distinct, and misses further points near the edges by about 1 meV.", "The undoped values hang on the gap, and the coefficient above all on the assumption that electrons and holes have the same relaxation time. At 300 K they hold only for a perfect crystal, since a real one's defects can outnumber so few carriers. At 300 K the coefficient can be tens of μV/K off, since the sums count no state over 18 kT from the Fermi level.", "Each mass is that of one parabolic band with as many holes and the same conductivity or Seebeck coefficient. Those are of the holes alone, and count the undoped crystal's own among them.", "The values without an axis are for grains of all orientations side by side.", "While one sign of carrier conducts, the coefficient depends on how the relaxation time changes with energy, and not on its length. The second set of values has scattering in proportion to the density of states, which in doped crystals missed measurements by more, nearly always falling short, and sometimes had the wrong sign.", "The highest power factor is sought among the dopings of 10¹⁷ to 10²¹ per cm³ that give the coefficient the carriers' own sign, and leave the Fermi level within 0.5 eV of the gap.", "Doping only moves the Fermi level in the static crystal's bands, which is crude at 10²¹ per cm³. Phonon drag and polarons are left out, and whether the crystal can be so doped or so heated isn't calculated."], "caution": "Some of these results are doubtful; see the notes after them.", "values": {"net_doping_per_cm3": [1e+18, 1e+19, 1e+20, 1e+21], "seebeck_coefficient_microvolt_per_K": {"300 K": [540, 343, 153, 30], "600 K": [520, 413, 218, 61], "900 K": [-56, 370, 259, 86]}, "seebeck_coefficient_with_scattering_by_density_of_states_microvolt_per_K": {"300 K": [516, 320, 142, 11], "600 K": [-206, 369, 200, 28], "900 K": [-274, -73, 221, 47]}, "seebeck_coefficient_by_axis_microvolt_per_K": {"a": {"300 K": [538, 341, 153, 32], "600 K": [503, 415, 222, 64], "900 K": [-87, 362, 264, 91]}, "c": {"300 K": [545, 347, 152, 25], "600 K": [560, 408, 211, 51], "900 K": [50, 390, 248, 74]}}, "conductivity_over_relaxation_time_1e18_per_ohm_m_s": {"300 K": [0.06, 0.6, 5.7, 49], "600 K": [0.061, 0.56, 5.4, 48], "900 K": [0.33, 0.59, 5.2, 46]}, "conductivity_over_relaxation_time_by_axis_1e18_per_ohm_m_s": {"a": {"300 K": [0.062, 0.62, 5.8, 54], "600 K": [0.064, 0.57, 5.6, 53], "900 K": [0.38, 0.63, 5.5, 51]}, "c": {"300 K": [0.057, 0.57, 5.5, 40], "600 K": [0.055, 0.52, 5.1, 39], "900 K": [0.23, 0.52, 4.7, 36]}}, "undoped_seebeck_coefficient_microvolt_per_K": {"300 K": -553, "600 K": -254, "900 K": -155}, "undoped_seebeck_coefficient_with_scattering_by_density_of_states_microvolt_per_K": {"300 K": -841, "600 K": -404, "900 K": -266}, "undoped_seebeck_coefficient_by_axis_microvolt_per_K": {"a": {"300 K": -626, "600 K": -294, "900 K": -179}, "c": {"300 K": -131, "600 K": -76, "900 K": -67}}, "undoped_conductivity_over_relaxation_time_1e18_per_ohm_m_s": {"300 K": 8.6e-05, "600 K": 0.037, "900 K": 0.35}, "undoped_conductivity_over_relaxation_time_by_axis_1e18_per_ohm_m_s": {"a": {"300 K": 0.00011, "600 K": 0.045, "900 K": 0.42}, "c": {"300 K": 3.8e-05, "600 K": 0.02, "900 K": 0.23}}, "undoped_carriers_of_each_sign_per_cm3": {"300 K": 240000000000000.0, "600 K": 1.4e+17, "900 K": 1.9e+18}, "fermi_level_below_the_valence_band_top_eV": {"300 K": [-0.1, -0.04, 0.03, 0.28], "600 K": [-0.25, -0.14, 0.0, 0.27], "900 K": [-0.35, -0.24, -0.05, 0.25]}, "conductivity_mass_in_electron_masses": {"300 K": [0.47, 0.47, 0.5, 0.57], "600 K": [0.51, 0.51, 0.52, 0.59], "900 K": [0.53, 0.53, 0.54, 0.61]}, "seebeck_mass_in_electron_masses": {"300 K": [1.4, 1.4, 1.3, 1.0], "600 K": [1.3, 1.2, 1.2, 1.0], "900 K": [1.2, 1.2, 1.1, 1.0]}, "highest_power_factor_over_relaxation_time_1e10_W_per_m_K2_s": {"300 K": 13, "600 K": 28, "900 K": 44}, "doping_at_that_power_factor_per_cm3": {"300 K": 9e+19, "600 K": 2e+20, "900 K": 3e+20}, "seebeck_coefficient_at_that_power_factor_microvolt_per_K": {"300 K": 165, "600 K": 160, "900 K": 160}, "gap_of_these_bands_eV": 0.53}, "structure": {"cell": {"a": 7.033, "c": 7.112}, "sites": [["Ge", "2e", 0, 0, 0.1668], ["As", "2c", "1/3", "2/3", 0], ["Te", "6k", 0.355, 0, 0.2624]], "relaxed_in": "r²SCAN+rVV10", "starting_structure": "a guess, made by putting other elements into another crystal's structure, and relaxing or resizing it with learned potentials"}, "ground_state": {"method": "r²SCAN+rVV10", "program": "dft", "energy_above_hull_meV_per_atom": 15, "magnetic_order": "none"}, "notes_on_the_results": {"notes": ["The bands are r²SCAN's, corrected by a fit to HSE06's own levels at 37 k-points. Near the edges the fit misses a point that is left out of it by about 3 meV, on average.", "The bands have a gap of 0.53 eV, against a gap of 0.34 eV in r²SCAN with spin–orbit coupling.", "Within 0.3 eV of their top, the valence bands have maxima at a point near k = (0.1, 0.08, 0.42) (6 valleys). Here k is in the reciprocal axes of the conventional cell. Valleys with a barrier of under 15 meV between them count as one.", "The undoped crystal's own electrons and holes change the coefficient by 10 μV/K or more up to 10¹⁸ per cm³ at 600 K and up to 10¹⁹ at 900 K, and the second set's often at heavier doping and lower temperature too. Those values, of which some even have their sign reversed, hang on the gap, and on giving electrons and holes the same relaxation time.", "The remaining notes are on the crystal's structure and ground state.", "In r²SCAN+rVV10, a gap as narrow as this crystal's is often half the real one, or less."]}, "run_times": {"this_property": ["r²SCAN single point, 2 runs (10 atoms): 7 s (4×4×4 k-mesh) and 9 s (150 k-points) on 4 vCPUs (AMD EPYC).", "r²SCAN single point with band energies (10 atoms, 81 k-points, bands at 66 k-points): 8 s on 16 vCPUs (AMD EPYC).", "r²SCAN single point with band energies, 4 runs (10 atoms, 81 k-points): from 9 s to 11 s (both of those: bands at 21 k-points) on 4 vCPUs (AMD EPYC), summing to 39 s.", "r²SCAN+SOC single point with band energies, 8 runs (10 atoms, 4×4×4 k-mesh): from 12 s (bands at 7 k-points) to 39 s (bands at 66 k-points) on 16 vCPUs (AMD EPYC), summing to 3.7 min.", "Gaussian-process model of a hybrid's correction to the bands, 3 runs: 1 s each on 4 vCPUs, summing to 3 s.", "HSE06+SOC single point with band energies, 2 runs (10 atoms, 3×3×3 k-mesh, bands at 9 k-points, light settings): 1.7 to 2.4 min each on 32 vCPUs (AMD EPYC).", "r²SCAN+SOC single point with band energies (10 atoms, 4×4×4 k-mesh, bands at 20 k-points): 17 s on 16 vCPUs (AMD EPYC).", "HSE06+SOC single point with band energies, 2 runs (10 atoms, 3×3×3 k-mesh, bands at 6 k-points, light settings): 89 to 94 s each on 32 vCPUs (AMD EPYC).", "BoltzTraP2, band interpolation and Boltzmann transport (10 atoms, 8 bands, 329 irreducible k-points): 11 s on 4 vCPUs (Intel Xeon).", "BoltzTraP2, band interpolation and search for valleys (10 atoms, 8 bands, 329 irreducible k-points): 6 s on 4 vCPUs (Intel Xeon).", "Together these used 5.0 vCPU-hours."]}}